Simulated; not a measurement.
{"formula": "Fr3CrH6", "space_group": "Fm-3m", "property": "magnetic ground state among collinear orders", "method": {"name": "r²SCAN", "program": "dft", "known_error": "On insulators without a U in our tests, it told rightly whether a magnet has a net moment or is an antiferromagnet in 124 of 135, missed measured ordered moments by 0.4 μB on average, and gave an order to 9 of 22 that really have none."}, "notes": ["The moments are spins alone, and a site's is that within a sphere whose radius is about 0.4 of its atom's shortest bond.", "The values with spin–orbit coupling rest on a further run, with no atom moved and the spins started along c. All the others leave it out.", "Nearly all the compounds of Fr from which the hull is built are copies of like elements' compounds, so a missing competing phase is likelier than usual."], "caution": "Some of these results are doubtful; see the notes after them.", "structure": {"cell": {"a": 9.416}, "sites": [["Fr", "4a", 0, 0, 0], ["Fr", "8c", 0.25, 0.25, 0.25], ["Cr", "4b", 0.5, 0.5, 0.5], ["H", "24e", 0.3136, 0, 0]], "relaxed_in": "r²SCAN", "starting_structure": "a guess, made by putting other elements into another crystal's structure, with its cell estimated from like compounds, by learned potentials and a fit to DFT's volumes"}, "values": {"magnetic_order": "antiferromagnetic", "kind_of_order_is_decided_in_this_method": true, "net_moment_μB_per_formula_unit": 0.0, "site_moments_μB": {"Cr": [2.18, -2.18]}, "with_spin_orbit": {"sizes_of_spin_moments_μB": {"Cr": 2.18}}, "without_it_on_the_same_k_points": {"sizes_of_spin_moments_μB": {"Cr": 2.18}}, "list_of_orders": [{"order": "the ground state's order (spins opposed in half of the Cr–Cr pairs at 6.66 Å)", "energy_meV_per_magnetic_atom": -2.2}, {"order": "spins opposed in 2/3 of the Cr–Cr pairs at 6.66 Å", "energy_meV_per_magnetic_atom": -0.5}, {"order": "parallel spins", "energy_meV_per_magnetic_atom": 0}, {"order": "no moments", "energy_meV_per_magnetic_atom": 2983}]}, "ground_state": {"method": "r²SCAN", "program": "dft", "energy_above_hull_meV_per_atom": 0}, "notes_on_the_results": {"notes": ["By their coarse meshes of k-points, the list's energies can be several meV off.", "Spins are opposed in half of the Cr–Cr pairs at 6.66 Å and in all at 9.42 Å. The spins form alternating (111) layers, 5.4 Å apart. With its spins parallel, the net moment is 3.00 μB per formula unit, which counts the spin outside the spheres too.", "This is the lowest state found from four collinear starts. The list's distances and energies, per Cr, are from rougher runs with fewer k-points, on the structure relaxed from parallel spins. With the full k-points, and relaxed only where that promised a gain, this state lies 2.2 meV per Cr below parallel spins. Relaxing this order promised next to no gain, so its structure is the one to which the parallel start relaxed. In the list, the state at +2983 is a metal.", "Without a U, the gap in r²SCAN of a compound with moments on an open d shell can be several times too narrow."]}}